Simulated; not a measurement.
{"film": "amorphous Ga–Zn oxide (Ga:Zn = 2:1)", "defect": "one H in an oxygen vacancy", "series": "Single H atoms in oxygen vacancies in amorphous Ga–Zn oxide (Ga:Zn = 2:1), from site to site", "method": "Plane-wave PAW DFT in our DFT code, at the one k-point (¼, ¼, ¼) and at the film's own fixed lattice. r²SCAN found the structures, with the middle of a smooth cutoff at 330 eV in the searches and then at 540 eV. HSE06, DD-PBE0 and HISS are single points at those structures, at 510 eV. DD-PBE0 has 1/ε∞ = 0.313 of exact exchange, by the film's calculated ε∞, and HISS is a double range-separated hybrid. An even number of electrons was relaxed without spin, and then tested for a lower magnetic state in r²SCAN, but in the hybrids only at saddles with a narrow gap. \"HSE06, relaxed\" is no single point, but has each structure converged again in HSE06. At each charge DFT relaxed starting structures about the site, and for a full shell that stayed there a learned potential proposed more. The lowest form at the site was taken, which needn't be the lowest in the cell. Where hops were searched, it then settled, step by step, into any lower minimum that it reaches with its electrons kept, either over less than 0.2 eV or, if that minimum is no hop away, by a way no higher than its lowest hop. Values are for the settled form unless they say otherwise. Only forms with the H on metal were searched, and a hydroxyl beside trapped electrons may lie lower. Further electrons count as the defect's if a metal within 4.2 Å of the H has a good share of them, so their trap may be a new bond beside it. Some starts at −1 moved metals or an O by 1 to 3 Å to make room for one, and how fast such a form arises is unknown. The learned potential followed up only the first round of those starts, and only where that gave a new or lower form. A hop moves an O or H by over 1.5 Å to another site, or changes what an H is bonded to. It keeps any trapped electrons at every minimum and saddle on its way, and in r²SCAN has a barrier back of at least 0.15 eV. Its barrier is r²SCAN's highest saddle over the start, with no zero-point energy or correction for images. Where it has several, those within 0.1 eV of that one were tested too, and some lower ones, as where its prefactor is large. Its rate adds the waiting time over any of them that lengthens the wait by a quarter or more in some method. An untested one may still be the slowest. A rate is along that one way, and counts no time in any minimum but the start. A hop's end may fall further. A single hop may be undone, so these aren't the activation energies of diffusion. Climbing-image nudged elastic bands (NEBs) ran towards the likeliest neighbouring minima. A saddle was sought at each hump, and any that converged was relaxed down both sides, until saddles, or NEBs with no hump, joined the two ends, or a few rounds had run. The lowest hops found are given, with each sort of end in turn. Rates are from harmonic transition-state theory with quantum modes and no thermal expansion, times Skodje and Truhlar's tunnelling factor for a parabolic barrier. A prefactor is one saddle's rate divided by exp(−barrier/kT), so it includes the zero-point energy, which the barrier leaves out. Every method's rate has r²SCAN's prefactor, in which any other mode within 15 cm⁻¹ of zero counts as 15. The modes are the whole cell's, at the lower cutoff. Structures and charges are r²SCAN's. In, Ga and Zn count as bonded to O within 2.65, 2.35 and 2.5 Å, and to H within 2.45, 2.2 and 2.25. A bond to O is broken or made if it passes that by 0.15 Å on both sides. Coordinates are in Å from the O, the vacant site, the H or the middle of two H.", "film's_making": "The film is modelled by 8 cubic, periodic and stoichiometric cells of 168 atoms, with no surface and no hydrogen of their own. A learned potential cooled each from a melt, at 10 K/ps from 1,900 to 700 K, at no pressure. r²SCAN relaxed the cells to zero pressure, though a cube keeps a shear stress of about 1 GPa, and aged them: it put a vacancy (neutral, and +2) or a proton at each O, or a hydride beside each metal atom, relaxed, undid that and relaxed again, and kept any form that was over 0.04 eV lower with no O–O or metal–metal bond. A wider search can still find lower ones. A sputtered or ALD film isn't made so, and its structure may differ.", "known_errors": "At 34 sites r²SCAN's search was repeated with twice the effort and another seed. Of their 50 lowest barriers, 37 stayed within 0.05 eV. The rest moved by a median of 24%, and three several-fold, mostly as the defect began in another form. At the full cutoff and with opposite finite differences, 12 hops' r²SCAN prefactors moved by 0.08 of a decade (root mean square; 20%), but the harmonic approximation itself wasn't tested. Converged again in cells eight times as large, in r²SCAN at the lower cutoff, 61 barriers moved by 0.10 eV (root mean square; 12% of their mean), and most where the defect rearranges the film widely. Nine more had saddles whose filled level lay over r²SCAN's conduction edge or within 0.3 eV of it, and at least four of those ionised. Even with their electrons kept at the defect, the nine fell by 25% on average (17% in HSE06 at those structures), and two by over 75%. At the same structures, 31 r²SCAN barriers differed in VASP by 0.05 eV (root mean square; 6%). Against the RPA at the same structures, 36 barriers of defects with H were on average 12% lower in r²SCAN, and 7 to 8% in HSE06 and DD-PBE0, while HISS's scattered by 12%. For 24 of bare vacancies, the root mean square difference was 5% in HSE06 and DD-PBE0, 10% in r²SCAN and 14% in HISS.", "lab_check": "We found no measured barrier or rate that is known to be this defect's, so these values are unchecked. Models of films' anneals and transistors' drift that were built on like calculations have missed their tests against measurements.", "cell": {"atoms": "Ga48 Zn24 O96", "side_Å": 12.9, "film's_density_g/cm³": 5.08}, "site": "cell 7, site 112 (Ga2Zn), an O that was chosen at random, apart from its cell's others", "charges": [{"charge": "+1", "start": {"vacant_O_site_in_the_perfect_film": {"its_metals_(and_how_many_O_each_has)": "Ga at 1.84 Å (5 O), Ga at 1.88 Å (4 O), Zn at 1.96 Å (4 O)", "Bader_charge_e": -1.32, "electron's_potential_energy_over_the_mean_at_O_eV": 0.31}, "hydrogen_is": "H on metal", "hydrogen": [{"nearest_O_Å": 2.635, "its_metals": "Ga at 1.65 Å (4 O), Zn at 1.69 Å (3 O)", "Bader_charge_e": -0.46}]}, "search": "36 relaxations at neighbouring places, 24 NEBs and 31 saddles", "hops": [{"hop": "from H on metal to a hydroxyl", "saddles_on_the_way": 3, "H_moves_Å": [2.84], "film's_change": {"furthest_move": "Zn by 1.06 Å", "move_over_0.5_Å": "1 Zn and 2 O", "bonds_broken": "1 Ga–O and 1 Zn–O", "bonds_made": "2 Ga–O and 1 Zn–O"}, "saddle": {"its_unstable_mode_moves_most": "H", "hydrogen": [{"nearest_O_Å": 1.509, "its_metals": "Zn at 1.82 Å (3 O), Ga at 2.07 Å (4 O)", "Bader_charge_e": -0.01}], "atoms_within_3.5_Å_of_the_moving_H_xyz": "H 0.00 0.00 0.00; O -1.14 -0.06 0.99; Zn 0.14 0.93 -1.56; Ga 1.73 -0.96 -0.61; Ga -2.49 -0.02 -0.27; O -1.83 1.05 -1.63; O 1.07 -2.41 0.44; O 2.53 -0.46 1.10; O -2.24 -1.70 -1.16; Ga 1.28 -1.74 2.21; Zn -1.10 0.36 2.87; O 0.22 2.85 -1.26; O 1.10 -1.82 -2.34; Ga 2.17 1.04 2.05; O 1.05 -0.02 3.17; O 1.77 2.65 1.31", "imaginary_wavenumber_cm⁻¹": 1212}, "end": {"hydrogen_is": "a hydroxyl", "hydrogen": [{"nearest_O_Å": 0.975, "next_O_Å": 2.23, "between_those_O_Å": 3.2, "nearest_O's_metals": "Ga at 1.92 Å (4 O), Zn at 2.13 Å (5 O), Zn at 2.32 Å (4 O)", "Bader_charge_e": 0.6}], "trapped_electrons": {"of_the_highest_filled_level": "Ga with 4 O has 25% (and gains 0.70 e), Zn with 3 O has 24% (and gains 0.45 e)", "closest_of_those_metals": "Ga–Zn at 2.45 Å, against 3.33 in the perfect film"}}, "end_over_the_start_eV": {"r²SCAN": 0.34, "HSE06": 0.39, "DD-PBE0": 0.5, "HISS": 0.71, "HSE06, relaxed": 0.38}, "barrier_eV": {"r²SCAN": 1.7, "HSE06": 1.86, "DD-PBE0": 2.04, "HISS": 2.29, "HSE06, relaxed": 1.86}, "barrier's_range_across_methods": {"eV": 0.59, "percent_of_their_mean": 30}, "zero-point_change_eV": -0.16, "rates": {"100 °C": {"prefactor_THz": 15000.0, "log10_of_the_rate_per_second": {"r²SCAN": -6.7, "HSE06": -9.0, "DD-PBE0": -11.4, "HISS": -14.8, "HSE06, relaxed": -9.0}, "range_in_decades": 8.0, "H's_rate_over_D's": 4.0}, "250 °C": {"prefactor_THz": 3400.0, "log10_of_the_rate_per_second": {"r²SCAN": -0.8, "HSE06": -2.4, "DD-PBE0": -4.1, "HISS": -6.5, "HSE06, relaxed": -2.4}, "range_in_decades": 5.7, "H's_rate_over_D's": 2.3}, "400 °C": {"prefactor_THz": 1900.0, "log10_of_the_rate_per_second": {"r²SCAN": 2.6, "HSE06": 1.3, "DD-PBE0": 0.0, "HISS": -1.9, "HSE06, relaxed": 1.4}, "range_in_decades": 4.5, "H's_rate_over_D's": 1.9}}, "notes": ["Its prefactor is unusually large, as the modes are much softer at the saddle. The harmonic rate may be too high, or another of its saddles may limit it."]}, {"hop": "from H on metal to a hydroxyl", "saddles_on_the_way": 1, "H_moves_Å": [2.55], "film's_change": {"furthest_move": "O by 1.18 Å", "move_over_0.5_Å": "3 O and 1 Ga", "bonds_broken": "2 Ga–O", "bonds_made": "2 Ga–O"}, "saddle": {"its_unstable_mode_moves_most": "H", "hydrogen": [{"nearest_O_Å": 1.413, "next_O_Å": 2.56, "between_those_O_Å": 2.53, "nearest_O's_metals": "Ga at 1.83 Å (4 O), Ga at 2.10 Å (5 O), Ga at 2.33 Å (4 O)", "its_metals": "Ga at 1.70 Å (4 O), Zn at 2.16 Å (3 O)", "Bader_charge_e": 0.03}], "atoms_within_3.5_Å_of_the_moving_H_xyz": "H 0.00 0.00 0.00; O 1.03 -0.36 0.90; Ga -0.27 -1.56 -0.63; Zn -1.64 0.53 -1.29; Ga 0.42 0.70 2.27; O 1.53 -1.66 -1.21; O -0.12 2.30 1.60; O -0.95 -2.67 0.73; Ga -0.19 2.94 -0.11; Ga 2.77 -1.15 0.03; O -1.64 2.44 -1.05; O 1.28 2.71 -1.18; O -0.97 -2.29 -2.23; O -0.58 -0.53 3.26; O -0.91 0.43 -3.27", "imaginary_wavenumber_cm⁻¹": 1359}, "end": {"hydrogen_is": "a hydroxyl", "hydrogen": [{"nearest_O_Å": 0.967, "next_O_Å": 2.61, "between_those_O_Å": 2.78, "nearest_O's_metals": "Ga at 1.98 Å (5 O), Ga at 2.04 Å (5 O)", "Bader_charge_e": 0.57}], "trapped_electrons": {"of_the_highest_filled_level": "Ga with 3 O has 27% (and gains 0.83 e), Zn with 3 O has 20% (and gains 0.36 e)", "closest_of_those_metals": "Ga–Zn at 2.44 Å, against 3.33 in the perfect film"}}, "end_over_the_start_eV": {"r²SCAN": 0.44, "HSE06": 0.5, "DD-PBE0": 0.58, "HISS": 0.77, "HSE06, relaxed": 0.49}, "barrier_eV": {"r²SCAN": 1.82, "HSE06": 1.9, "DD-PBE0": 1.99, "HISS": 2.12, "HSE06, relaxed": 1.89}, "barrier's_range_across_methods": {"eV": 0.3, "percent_of_their_mean": 16}, "zero-point_change_eV": -0.09, "rates": {"100 °C": {"prefactor_THz": 2100.0, "log10_of_the_rate_per_second": {"r²SCAN": -9.2, "HSE06": -10.3, "DD-PBE0": -11.5, "HISS": -13.3, "HSE06, relaxed": -10.2}, "range_in_decades": 4.1, "H's_rate_over_D's": 4.7}, "250 °C": {"prefactor_THz": 530.0, "log10_of_the_rate_per_second": {"r²SCAN": -2.8, "HSE06": -3.5, "DD-PBE0": -4.4, "HISS": -5.7, "HSE06, relaxed": -3.5}, "range_in_decades": 2.9, "H's_rate_over_D's": 2.2}, "400 °C": {"prefactor_THz": 340.0, "log10_of_the_rate_per_second": {"r²SCAN": 0.9, "HSE06": 0.3, "DD-PBE0": -0.4, "HISS": -1.4, "HSE06, relaxed": 0.4}, "range_in_decades": 2.3, "H's_rate_over_D's": 1.8}}}, {"hop": "H moves among the metals", "saddles_on_the_way": 1, "H_moves_Å": [2.61], "film's_change": {"furthest_move": "O by 1.84 Å", "move_over_0.5_Å": "2 O, 1 Zn and 1 Ga", "bonds_broken": "1 Ga–O and 1 Zn–O", "bonds_made": "1 Zn–O"}, "saddle": {"its_unstable_mode_moves_most": "O", "hydrogen": [{"nearest_O_Å": 2.483, "its_metals": "Zn at 1.55 Å (2 O), Ga at 1.95 Å (4 O)", "Bader_charge_e": -0.4}], "moving_O's_metals": "Ga at 1.78 Å (4 O), Ga at 1.81 Å (4 O)", "atoms_within_3.5_Å_of_the_moving_O_xyz": "O 0.00 0.00 0.00; Ga -0.32 -1.48 -0.92; Ga -0.38 0.88 1.53; H -2.28 0.76 1.12; O 1.39 -1.62 -1.62; O -1.29 -2.54 0.30; O -0.55 2.66 1.06; O -0.91 -0.44 2.80; Zn -2.78 1.14 -0.29; O 1.28 1.42 2.43; Ga 2.84 -1.25 -0.62; Ga -0.58 3.09 -0.72; Ga -1.12 -2.16 2.16; O 3.30 0.35 0.14; O -1.16 -1.98 -2.55", "imaginary_wavenumber_cm⁻¹": 70}, "end": {"hydrogen_is": "H on metal", "hydrogen": [{"nearest_O_Å": 2.437, "its_metals": "Zn at 1.67 Å (3 O), Ga at 1.87 Å (4 O), Zn at 2.22 Å (4 O)", "Bader_charge_e": -0.46}]}, "end_over_the_start_eV": {"r²SCAN": 1.7, "HSE06": 1.69, "DD-PBE0": 1.7, "HISS": 1.74, "HSE06, relaxed": 1.69}, "barrier_eV": {"r²SCAN": 1.87, "HSE06": 1.89, "DD-PBE0": 1.89, "HISS": 1.92, "HSE06, relaxed": 1.89}, "barrier's_range_across_methods": {"eV": 0.05, "percent_of_their_mean": 3}, "zero-point_change_eV": 0.02, "rates": {"100 °C": {"prefactor_THz": 10.0, "log10_of_the_rate_per_second": {"r²SCAN": -12.2, "HSE06": -12.5, "DD-PBE0": -12.6, "HISS": -12.9, "HSE06, relaxed": -12.5}, "range_in_decades": 0.7, "H's_rate_over_D's": 1.0}, "250 °C": {"prefactor_THz": 12.0, "log10_of_the_rate_per_second": {"r²SCAN": -4.9, "HSE06": -5.1, "DD-PBE0": -5.2, "HISS": -5.4, "HSE06, relaxed": -5.1}, "range_in_decades": 0.5, "H's_rate_over_D's": 1.0}, "400 °C": {"prefactor_THz": 13.0, "log10_of_the_rate_per_second": {"r²SCAN": -0.9, "HSE06": -1.0, "DD-PBE0": -1.1, "HISS": -1.3, "HSE06, relaxed": -1.0}, "range_in_decades": 0.4, "H's_rate_over_D's": 1.0}}}]}], "note_on_the_runs": "A run of rough relaxations has up to four, with the time of all and the steps of the longest.", "run_times": ["rough r²SCAN relaxations of a search, in our DFT code, 9 runs (168 atoms): 546 to 1,655 s each on 4 vCPUs (AMD EPYC, Intel Xeon).", "rough r²SCAN bands, with their saddles and descents, in our DFT code, 24 runs (168 atoms): 678 to 7,458 s each on 4 vCPUs (AMD EPYC, Intel Xeon).", "r²SCAN saddle search and single point, in our DFT code, 3 runs (168 atoms): 288 to 425 s each on 8 vCPUs (Intel Xeon).", "single points in HSE06, DD-PBE0, HISS, with the search for lower states, in our DFT code, 6 runs (168 atoms): 37 to 39 s each on one H100.", "HSE06 saddle search and single point, in our DFT code, 3 runs (168 atoms): 27 to 28 s each on one H100.", "r²SCAN relaxation and single point, in our DFT code, 3 runs (168 atoms): 214 to 568 s each on 8 vCPUs (Intel Xeon).", "HSE06 relaxation and single point, in our DFT code, 3 runs (168 atoms): 21 to 26 s each on one H100.", "the whole cell's rough r²SCAN force constants, by finite differences, in our DFT code, 4 runs (168 atoms): 160 to 197 s each on one H100."]}